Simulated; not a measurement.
{"formula": "PdIn6Ga2O8", "space_group": "Fm-3m", "property": "infrared spectrum", "method": {"name": "r²SCAN, from the harmonic vibrations at Γ and the Born charges", "program": "dft", "known_error": "In our tests of r²SCAN on 200 measured infrared and Raman lines of 41 crystals, half of the frequencies were within 1.6% and nine in ten within 7%, soft ones worst, but no intensity was compared with a measurement."}, "notes": ["Only a few kinds of bond are examined in naming a mode's motion, so it may also stretch others.", "The lines are at their harmonic, transverse frequencies. Stability away from Γ wasn't calculated. Intensities are areas, averaged over directions and for a mole of the formula as it's written. A relative one has the largest as 100, and is null where symmetry forbids the line. Only the main shares of the kinetic energy are given.", "The remaining notes are on the crystal's structure and ground state.", "The gap of an oxide of Zn, Cd, In or tetravalent Sn in r²SCAN is often half the real one."], "values": {"infrared_active_lines": 5, "strongest_line_cm-1": 356, "its_intensity_km_per_mol": 10863, "total_intensity_km_per_mol": 13223, "highest_polar_longitudinal_frequency_cm-1": 571, "lines": [{"frequency_cm-1": 71, "symmetry": "T1g", "relative_intensity": null, "raman_active": false, "kinetic_energy": "In 95%"}, {"frequency_cm-1": 102, "symmetry": "T2u", "relative_intensity": null, "raman_active": false, "kinetic_energy": "In 99%"}, {"frequency_cm-1": 115, "symmetry": "T2g", "relative_intensity": null, "raman_active": true, "kinetic_energy": "In 63%, Ga 31%"}, {"frequency_cm-1": 133, "symmetry": "T1u", "relative_intensity": 0, "raman_active": false, "kinetic_energy": "In 50%, Pd 26%, Ga 21%"}, {"frequency_cm-1": 172, "symmetry": "Eg", "relative_intensity": null, "raman_active": true, "kinetic_energy": "In 98%"}, {"frequency_cm-1": 213, "symmetry": "T1u", "relative_intensity": 13, "raman_active": false, "kinetic_energy": "Ga 42%, In 41%"}, {"frequency_cm-1": 226, "symmetry": "T2g", "relative_intensity": null, "raman_active": true, "kinetic_energy": "Ga 53%, In 37%"}, {"frequency_cm-1": 247, "symmetry": "A1g", "relative_intensity": null, "raman_active": true, "kinetic_energy": "In 100%"}, {"frequency_cm-1": 268, "symmetry": "T1u", "relative_intensity": 1, "raman_active": false, "kinetic_energy": "Pd 59%, In 40%"}, {"frequency_cm-1": 287, "symmetry": "T1g", "relative_intensity": null, "raman_active": false, "kinetic_energy": "O 95%", "motion": "turns GaO₄ groups"}, {"frequency_cm-1": 336, "symmetry": "Eu", "relative_intensity": null, "raman_active": false, "kinetic_energy": "O 100%", "motion": "bends GaO₄ groups"}, {"frequency_cm-1": 356, "symmetry": "T1u", "relative_intensity": 100, "raman_active": false, "kinetic_energy": "O 82%", "motion": "bends GaO₄ groups"}, {"frequency_cm-1": 381, "symmetry": "T2u", "relative_intensity": null, "raman_active": false, "kinetic_energy": "O 99%", "motion": "turns GaO₄ groups"}, {"frequency_cm-1": 402, "symmetry": "T2g", "relative_intensity": null, "raman_active": true, "kinetic_energy": "O 98%", "motion": "bends GaO₄ groups"}, {"frequency_cm-1": 446, "symmetry": "Eg", "relative_intensity": null, "raman_active": true, "kinetic_energy": "O 98%", "motion": "bends GaO₄ groups"}, {"frequency_cm-1": 496, "symmetry": "T2g", "relative_intensity": null, "raman_active": true, "kinetic_energy": "O 85%", "motion": "stretches Ga–O antisymmetrically"}, {"frequency_cm-1": 552, "symmetry": "T1u", "relative_intensity": 7, "raman_active": false, "kinetic_energy": "O 90%", "motion": "stretches Ga–O antisymmetrically"}, {"frequency_cm-1": 565, "symmetry": "A2u", "relative_intensity": null, "raman_active": false, "kinetic_energy": "O 100%", "motion": "stretches Ga–O symmetrically"}, {"frequency_cm-1": 629, "symmetry": "A1g", "relative_intensity": null, "raman_active": true, "kinetic_energy": "O 100%", "motion": "stretches Ga–O symmetrically"}]}, "structure": {"cell": {"a": 10.011}, "sites": [["Pd", "4a", 0, 0, 0], ["In", "24e", 0.2525, 0, 0], ["Ga", "8c", 0.25, 0.25, 0.25], ["O", "32f", 0.3587, 0.3587, 0.3587]], "relaxed_in": "r²SCAN", "starting_structure": "a guess, made by putting other elements into another crystal's structure, and relaxing or resizing it with learned potentials"}, "ground_state": {"method": "r²SCAN", "program": "dft", "energy_above_hull_meV_per_atom": 0, "magnetic_order": "none"}, "notes_on_the_results": {"notes": ["By symmetry, the optical modes are 2A1g + 2Eg + 4T2g, seen in Raman spectra alone; 5T1u, seen in infrared spectra alone; and A2u + Eu + 2T1g + 2T2u, seen in neither.", "The Born charges, as means over directions and each element's atoms, are −2.37 for Pd, 3.08 for In, 2.82 for Ga and −2.72 for O. A flat surface's strongest phonon polariton, at which the permittivity is −1, lies at 471 cm⁻¹."]}, "run_times": {"this_property": ["r²SCAN DFPT Γ-point phonons, permittivity and Born charges with their ground state (17 atoms, 5×5×5 k-mesh, further k-points of its own for the field's response): 91 s on 16 vCPUs (AMD EPYC)."]}}